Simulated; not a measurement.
{"formula": "BaYPd2P2", "space_group": "P-3m1", "property": "orbital make-up of the electronic states", "method": {"name": "r²SCAN, with Löwdin's projections of the states", "program": "our DFT code", "known_error": "In our tests on 61 crystals, our DFT code and VASP agreed within 0.05 eV on a centre and 1 point on a share nine times in ten, but another choice of orbitals often changes a share by 10 to 60% of itself, and typically moves a centre by 0.1 eV, or by 0.3 for an early metal's d and 0.7 for a metal's p."}, "notes": ["Our DFT code projects the states on free atoms' orbitals, made orthogonal by Löwdin's method, and our own script averages over energy, so counts and shares are approximate.", "A shell's centre is the mean energy of the middle 80% of its filled states, over all its element's atoms, and its marks are the means around their 10% and 90% points. Its count includes its share of the bonds, so a formally empty shell has one too.", "Energies are from the Fermi level, and states are counted down to −12 eV, or −17 for Ba 5p, Y 4d and P 3p. A shell may have gaps between its marks, so its centre is a mean and needn't be a level. Weight in a distant band can pull a mark far out, and the centre too.", "Densities of states are of both spins, and are converged to about 5%, except beside narrow peaks and in dips. Those at the Fermi level are averaged over about 0.1 eV, so beside a steep edge they take in its tail.", "The rest of the states lies in shells that aren't named, such as most elements' outer s, or in no orbital, as between the atoms. Most metals' empty p shells aren't projected on, so their neighbours' counts and shares take in part of that weight.", "The empty d shell of Ba is projected on for the shares, and not for the counts.", "The d shells of Ba and Y are wide enough to take in part of the neighbours' states, so their weight in the filled states and at the Fermi level can be too high.", "These states are calculated without spin–orbit coupling, which would split Ba 5p."], "structure": {"cell": {"a": 4.185, "c": 8.496}, "sites": [["Ba", "1a", 0, 0, 0], ["Y", "1b", 0, 0, 0.5], ["Pd", "2d", "1/3", "2/3", 0.2791], ["P", "2d", "1/3", "2/3", 0.7164]], "relaxed_in": "r²SCAN", "starting_structure": "a guess, made by putting other elements into a known structure and scaling its cell"}, "values": {"filled_shells": {"Ba 5p": {"electrons_per_atom": 6.0, "centre_eV": -13.46, "lower_mark_eV": -13.8, "upper_mark_eV": -12.5}, "Y 4d": {"electrons_per_atom": 1.9, "centre_eV": null, "lower_mark_eV": null, "upper_mark_eV": -0.6}, "Pd 4d": {"electrons_per_atom": 9.3, "centre_eV": -3.26, "lower_mark_eV": -4.9, "upper_mark_eV": -1.4}, "P 3p": {"electrons_per_atom": 4.1, "centre_eV": -2.97, "lower_mark_eV": -5.1, "upper_mark_eV": -0.6}}, "states_at_the_fermi_level_per_eV_per_atom": 0.22, "mean_states_per_eV_per_atom_in_ranges_from_the_fermi_level": {"−1.5 to 0 eV": 0.68, "−0.3 to 0 eV": 0.24, "0 to 0.3 eV": 0.21, "0 to 1.5 eV": 0.33}, "shares_at_the_fermi_level_percent": {"P 3p": 38, "Pd 4d": 29, "Y 4d": 16, "Ba 5d": 8, "the rest": 9}, "states_at_the_fermi_level_per_eV_per_atom_of_its_element": {"Ba 5d": 0.1, "Y 4d": 0.22, "Pd 4d": 0.2, "P 3p": 0.26}}, "ground_state": {"method": "r²SCAN", "program": "our DFT code", "energy_above_hull_meV_per_atom": 0, "magnetic_order": "none"}, "notes_on_the_results": {"notes": ["Part of Y 4d lies far down, among the s bands, which pull its lower mark down to −8.4 eV, and can pull its centre too, which comes out at −2.91 eV, so neither is given as a value.", "Within 1.5 eV of the Fermi level the density of states, per eV and atom and averaged over about 0.1 eV, is highest (1.03) at −0.60 eV. It stays above half of that from −1.58 to −0.38 eV, which reaches beyond those 1.5 eV. Within 1.5 eV of the Fermi level it is lowest (0.17) at +0.65 eV."]}, "run_times": {"this_property": ["Our DFT code, r²SCAN single point with density of states, 2 runs (6 atoms, 500 k-points, 2,592-point k-mesh for the density of states): 11 to 12 s each on 16 vCPUs (AMD EPYC).", "Of these, the runs added for the analysis of the shells (methods run: r²SCAN) used 3.2 vCPU-minutes.", "Of these, the runs added for the analysis of the Fermi level (methods run: r²SCAN) used 2.9 vCPU-minutes.", "A calculation may also rest on runs that weren't added for it."]}}